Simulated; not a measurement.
{"property": "local vibrational modes of a defect", "host": "3C-SiC", "formula": "SiC", "defect": "B on a site of C paired with B on a site of Si", "symbol": "B_C–B_Si", "charge": "-1", "space_group_of_the_host": "F-43m", "series": ["Local modes of B on a site of C paired with another defect, in 3C-SiC", "Local modes of B_C–B_Si in 3C-SiC, by charge", "Local modes of B_C–B_Si(-1) across hosts"], "method": "Every value is calculated by DFT, and not measured, in the plane-wave PAW program VASP 6.6.1, and is in the meta-GGA r²SCAN unless it's under another method's name. The cell has 90 sites, on the lattice of r²SCAN in our DFT code, with one mean-value k-point, a cutoff of 500 eV and the PAW files B_GW, C_GW_new and Si. Its charge has a uniform background, and its forces no correction for that. Each run began with a rough one in PBEsol, from neutral atoms, whose mismatch in charge can set off a BRMIX warning there. The form and spin that it starts from were the lowest at this charge in HSE06, in a search of many sites, shapes and spins in our DFT code, on an earlier build, in which this charge is stable for some Fermi levels. That leaves out states whose carrier spreads into the host's bands. Such a search misses a lower form in about 4% of cases. r²SCAN relaxed that start, and moved each light atom (B#2 and B#1) by ±0.02 Å along three axes. The other force constants began as the perfect supercell's in r²SCAN, with guessed springs for new bonds. Those that a local mode needs were then calculated, by further moves along it, until at least 95% of it lay along calculated moves. That analysis is by our own code. To compare methods, the screened hybrid HSE06 and the GGAs PBEsol and RPBE were each set to relax the defect in that cell, and to move it there along the highest of those modes, up to three (only the highest of a degenerate set), allowing for a small change in their shape. All keep that one lattice. Each method's own would change its values. There is no dispersion term, spin–orbit coupling, temperature or zero-point expansion of the lattice.", "lab_check": "For modes of heavier atoms, r²SCAN passed a check against 45 measured lines in semiconductors, with none in an oxide. It found no mode for one. Its harmonic values of the rest were 2.0% off on average and 9% at worst, and its changes between defects in one host were 8% off, with the right sign in 269 of the 270 that were over 3%. HSE06 was about 2% off, and PBEsol and RPBE 3 to 4% too low. Over both H and heavier atoms, 45 isotope shifts were 4.6% off. Most of the measured lines were read in abstracts, reviews and tables, and no mode in a gap of the host's bands was among them.", "known_error": "In 95 defects in oxides, nitrides and other crystals with wide gaps, a cell of about twice this size changed local modes by 0.5% on average and 2.6% at most, but for one that relaxed otherwise. A 2×2×2 k-mesh changed those of about 120 defects by 0.2% on average and 3% at most. Harder PAW files at 950 eV changed 115 defects' modes by 0.5% on average and 7% at most. Moving every atom changed three defects' by at most 0.2%. A mode near a band's edge can count as local in one cell and not in another, and one can be missed if it's weakly localised, above all in a gap, or if it lies mostly on a displaced neighbour. Under 1,000 cm⁻¹ HSE06's values, which come from its forces, are now and then rough. ", "definitions": "A local mode here lies outside the perfect crystal's phonon bands (over 1% above their top, or in a gap and 2.5% clear of them), and has at least 30% of its kinetic energy on the light atoms and their neighbours. The defect's other atoms may have modes of their own, which are given apart, and only where they were calculated and lie over 2% above the bands. The point group is that of the atoms within about 3 Å of the defect, to 0.05 Å. Modes that it makes degenerate are given as one, at their mean, since the cell's shape and its k-points can split them, and can lower the point group too. Wavenumbers are harmonic unless they're called anharmonic, and are for each element's commonest isotope. Whether a mode shows in infrared absorption or Raman scattering isn't calculated. A light atom's force constants and own wavenumbers are with every other atom held, along its three principal axes, and aren't lines of a spectrum. Its quartiles are those of the wavenumbers among which its kinetic energy along that axis is shared once all atoms move. Inside the host's bands these are rough, since they rest mostly on the perfect crystal's force constants, and are no sharp lines. A small v is a vacancy.", "structure_in_r²SCAN": {"shape": "One B lies on a 4-fold site of C, with 3 Si at 1.93 Å and 1 B at 2.06 Å. One B lies on a 4-fold site of Si, with 3 C at 1.70 Å and 1 B at 2.06 Å. Those two atoms are 2.06 Å apart.", "point_group": "C3v", "atoms_Å": {"B#1": "0.000 0.000 0.000", "B#2": "-1.192 -1.192 -1.192", "C#3": "-2.082 -2.082 -0.047", "C#4": "-0.047 -2.081 -2.080", "C#5": "-2.082 -0.048 -2.081", "Si#6": "-1.096 1.122 1.124", "Si#7": "1.124 -1.094 1.123", "Si#8": "1.125 1.123 -1.094"}, "largest_force_left_eV/Å": 0.007}, "electrons_in_r²SCAN": {"net_spin_μB": 1, "moments_in_the_atoms'_spheres_μB": {"B#1": 0.21, "B#2": 0.12}, "least_gap_within_one_spin_at_the_k_point_eV": 1.4, "energies_of_other_net_spins_above_it_unrelaxed_eV": {"3 μB": 2.42}}, "top_of_the_host's_phonon_bands_in_r²SCAN": "965 cm⁻¹, from the force constants of a perfect cell of 216 sites. Those lack the long-range field of the longest longitudinal optical waves, which may lie higher, or in a gap. Without that field a gap among the optical bands can also close, and a mode in it then isn't listed.", "local_modes": [{"r²SCAN_wavenumber_cm⁻¹": 723, "degeneracy": 1, "lies": "in the gap between the host's phonon bands, from 644 to 743 cm⁻¹", "motion": "It's mostly a motion of other atoms, with under a tenth of its kinetic energy on B#2 and B#1.", "shares_of_its_kinetic_energy": {"C#4": 0.21, "C#5": 0.19, "C#3": 0.19, "B#2": 0.03}, "moves_for_a_longest_of_1": {"B#1": "0.13 0.05 0.06", "B#2": "0.24 0.21 0.24", "C#3": "-0.59 -0.53 0.50", "C#4": "0.46 -0.61 -0.64", "C#5": "-0.60 0.44 -0.61", "Si#6": "-0.05 -0.03 -0.01"}, "changes_of_bonds_with_those_moves": {"B#2–C#4": 1.05, "B#2–C#3": 1.0, "B#2–C#5": 1.03, "B#1–B#2": -0.25}, "isotopes_in_r²SCAN": [{"change": "¹⁰B in place of ¹¹B at B#2 and B#1", "no_value": "It then mixes with other modes, or no longer counts as local."}], "by_method_cm⁻¹": {"r²SCAN": 723, "HSE06": 734, "PBEsol": 715, "RPBE": 719}, "methods'_range_as_%_of_their_mean": 2.7}, {"r²SCAN_wavenumber_cm⁻¹": 718, "degeneracy": 2, "split_in_this_cell_into_cm⁻¹": [719, 717], "lies": "in the gap between the host's phonon bands, from 644 to 743 cm⁻¹", "shares_of_its_kinetic_energy": {"C#3": 0.21, "C#5": 0.2, "C#4": 0.2, "B#2": 0.16}, "isotopes_in_r²SCAN": [{"change": "¹⁰B in place of ¹¹B at B#2 and B#1", "wavenumber_cm⁻¹": 723, "shift_cm⁻¹": 5.3}], "by_method_cm⁻¹": {"r²SCAN": 719, "HSE06": 731, "PBEsol": 716, "RPBE": 720}, "methods'_range_as_%_of_their_mean": 2.0}], "light_atoms_in_r²SCAN": [{"atom": "B#2", "neighbours_Å": {"C#4": 1.701, "C#3": 1.701, "C#5": 1.701, "B#1": 2.064}, "principal_axes": [{"axis": "0.82 -0.50 -0.28", "force_constant_eV/Å²": 16.7, "own_wavenumber_cm⁻¹": 642, "quartiles_cm⁻¹": [470, 610, 740]}, {"axis": "0.12 0.63 -0.76", "force_constant_eV/Å²": 16.7, "own_wavenumber_cm⁻¹": 641, "quartiles_cm⁻¹": [480, 610, 740]}, {"axis": "-0.56 -0.59 -0.58", "force_constant_eV/Å²": 12.6, "own_wavenumber_cm⁻¹": 558, "quartiles_cm⁻¹": [500, 550, 580]}]}, {"atom": "B#1", "neighbours_Å": {"Si#7": 1.93, "Si#8": 1.93, "Si#6": 1.93, "B#2": 2.064}, "principal_axes": [{"axis": "0.80 -0.57 -0.22", "force_constant_eV/Å²": 24.3, "own_wavenumber_cm⁻¹": 776, "quartiles_cm⁻¹": [800, 810, 860]}, {"axis": "0.20 0.59 -0.78", "force_constant_eV/Å²": 24.3, "own_wavenumber_cm⁻¹": 774, "quartiles_cm⁻¹": [800, 810, 860]}, {"axis": "-0.57 -0.58 -0.58", "force_constant_eV/Å²": 11.8, "own_wavenumber_cm⁻¹": 539, "quartiles_cm⁻¹": [390, 590, 630]}]}], "bonds_by_method_Å": {"mean from B#2 to C#4, C#3 and C#5": {"r²SCAN": 1.701, "HSE06": 1.696, "PBEsol": 1.694, "RPBE": 1.697}, "mean from B#1 to Si#7, Si#8 and Si#6": {"r²SCAN": 1.93, "HSE06": 1.934, "PBEsol": 1.939, "RPBE": 1.936}}, "host_crystal": {"primitive_cell_Å": ["2.1783 -2.1783 0.0000", "-2.1783 0.0000 -2.1783", "2.1783 2.1783 0.0000"], "supercell_matrices": {"90 sites": [[1, 2, 4], [-1, 3, 1], [-4, -3, -2]]}}, "run_times": ["r²SCAN relaxation, force constants and local modes, in VASP, in the small cell (90 atoms): 3,269 s on 16 vCPUs (AMD EPYC).", "HSE06 relaxation and displacements, in VASP, in the small cell (90 atoms): 908 s on 32 vCPUs (Intel Xeon).", "PBEsol relaxation and displacements, in VASP, in the small cell (90 atoms): 553 s on 16 vCPUs (Intel Xeon).", "RPBE relaxation and displacements, in VASP, in the small cell (90 atoms): 420 s on 16 vCPUs (AMD EPYC).", "r²SCAN single point at another spin, in VASP, in the small cell (90 atoms): 106 s on 16 vCPUs (AMD EPYC)."]}